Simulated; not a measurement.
{"series": "Adsorption of oxidants on β-Si₃N₄(0001) with 6.0 Si–H and 6.0 NH per nm²", "what_changes": "the oxidant", "about": "These values are gathered from the members' own records, and the series may have further members that aren't given here. A pair of members is compared in the methods that have both. The methods disagree on it if two put it in opposite orders, each by more than any stated margin, and it's otherwise too close to tell if one is within that margin. Signs are counted likewise. A percentage is null where the mean size is within the margin. Agreement between methods doesn't show that they're right.", "quantities": [{"quantity": "adsorption energy, in eV", "methods_and_checks": ["Plane-wave PAW DFT, with one adsorbate in a periodic slab's cell. A learned potential proposed the poses, r²SCAN+rVV10 relaxed the best, and the other functionals took its lowest structure, which they relaxed again on metals and left as it was elsewhere, so another form may be lower in them. Each value is for the lowest structure found in which the adsorbate stays whole, counted from the clean slab and the free adsorbate, and is negative for binding. A member that reacted in every start, or in effect in its lowest structure, is missing. Reactions weren't searched for and no barrier was calculated, so a member with no remark on a lower product may be only metastable too. Members can also differ in their cell, as each one's coverage shows, and unlike surfaces in their slab's thickness and in how fully they're ended."], "members": [{"member": "H2O", "note": "0.7 per nm²; hydrogen-bonded; its class is unchecked against measurements", "r²SCAN+rVV10": -0.4, "rev-vdW-DF2": -0.36, "RPBE-D3": -0.35, "HSE06-D3": -0.38, "ωB97M-V": -0.37}, {"member": "O2", "note": "0.7 per nm²; O bonded to the surface's Si at 1.67 Å, hydrogen-bonded, in effect a substitution, in which an H of the slab has moved from Si to N; the search also met a lower product of a reaction, at -2.46 eV in r²SCAN+rVV10; its class is unchecked against measurements", "r²SCAN+rVV10": -1.84, "rev-vdW-DF2": -1.84, "RPBE-D3": -1.49, "HSE06-D3": -1.72, "ωB97M-V": -1.93}, {"member": "O3", "note": "0.7 per nm²; hydrogen-bonded; the search also met a lower product of a reaction, at -4.46 eV in r²SCAN+rVV10; its class is unchecked against measurements; its own record has a doubt", "r²SCAN+rVV10": -0.51, "rev-vdW-DF2": -0.54, "RPBE-D3": -0.5, "HSE06-D3": -0.21}], "agreement": {"margin": 0.05, "all methods": {"on_each_member's_sign": {"agree": 3, "disagree": 0}, "on_each_pair's_order": {"agree": 2, "disagree": 1}}, "rev-vdW-DF2 against r²SCAN+rVV10": {"on_each_member's_sign": {"agree": 3, "disagree": 0}, "on_each_pair's_order": {"agree": 3, "disagree": 0}, "mean_difference": 0.00333, "mean_absolute_difference_as_percent_of_the_mean_size": 2.5, "mean_absolute_difference_in_changes_between_members_as_percent_of_their_mean_size": 4.9}, "RPBE-D3 against r²SCAN+rVV10": {"on_each_member's_sign": {"agree": 3, "disagree": 0}, "on_each_pair's_order": {"agree": 3, "disagree": 0}, "mean_difference": 0.137, "mean_absolute_difference_as_percent_of_the_mean_size": 14.9, "mean_absolute_difference_in_changes_between_members_as_percent_of_their_mean_size": 23.6}, "HSE06-D3 against r²SCAN+rVV10": {"on_each_member's_sign": {"agree": 3, "disagree": 0}, "on_each_pair's_order": {"agree": 2, "disagree": 1}, "mean_difference": 0.147, "mean_absolute_difference_as_percent_of_the_mean_size": 16.0, "mean_absolute_difference_in_changes_between_members_as_percent_of_their_mean_size": 19.4}, "ωB97M-V against r²SCAN+rVV10": {"on_each_member's_sign": {"agree": 2, "disagree": 0}, "on_each_pair's_order": {"agree": 1, "disagree": 0}, "mean_difference": -0.03, "mean_absolute_difference_as_percent_of_the_mean_size": 5.4, "mean_absolute_difference_in_changes_between_members_as_percent_of_their_mean_size": 8.3}}}]}